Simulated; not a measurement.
{"series": "Adsorption of NH3 on H-ended (100) faces", "what_changes": "the semiconductor", "about": "These values are gathered from the members' own records, and the series may have further members that aren't given here. A pair of members is compared in the methods that have both. The methods disagree on it if two put it in opposite orders, each by more than any stated margin, and it's otherwise too close to tell if one is within that margin. Signs are counted likewise. A percentage is null where the mean size is within the margin. Agreement between methods doesn't show that they're right.", "quantities": [{"quantity": "adsorption energy, in eV", "methods_and_checks": ["Plane-wave PAW DFT, with one adsorbate in a periodic slab's cell. A learned potential proposed the poses, r²SCAN+rVV10 relaxed the best, and the other functionals took its lowest structure, which they relaxed again on metals and left as it was elsewhere, so another form may be lower in them. Each value is for the lowest structure found in which the adsorbate stays whole, counted from the clean slab and the free adsorbate, and is negative for binding. A member that reacted in every start, or in effect in its lowest structure, is missing. Reactions weren't searched for and no barrier was calculated, so a member with no remark on a lower product may be only metastable too. Members can also differ in their cell, as each one's coverage shows, and unlike surfaces in their slab's thickness and in how fully they're ended."], "members": [{"member": "diamond(100)-(2×1), with one H on each dimer atom", "note": "1.0 per nm²; no bond to the surface; its class is unchecked against measurements", "r²SCAN+rVV10": -0.14, "rev-vdW-DF2": -0.12, "RPBE-D3": -0.15, "HSE06-D3": -0.14, "ωB97M-V": -0.15}, {"member": "Si(100)-(2×1), with one H on each dimer atom", "note": "0.8 per nm²; no bond to the surface; its class is unchecked against measurements", "r²SCAN+rVV10": -0.26, "rev-vdW-DF2": -0.24, "RPBE-D3": -0.22, "HSE06-D3": -0.27, "ωB97M-V": -0.31}, {"member": "Si₀.₅Ge₀.₅(100)-(2×1), with one H on each dimer atom", "note": "0.8 per nm²; no bond to the surface; its class is unchecked against measurements", "r²SCAN+rVV10": -0.27, "rev-vdW-DF2": -0.25, "RPBE-D3": -0.24, "HSE06-D3": -0.28, "ωB97M-V": -0.32}, {"member": "Ge(100)-(2×1), with one H on each dimer atom", "note": "0.8 per nm²; no bond to the surface; its class is unchecked against measurements", "r²SCAN+rVV10": -0.27, "rev-vdW-DF2": -0.23, "RPBE-D3": -0.24, "HSE06-D3": -0.28, "ωB97M-V": -0.32}, {"member": "GaAs(100)-(2×2), ending in As dimers with one H each", "note": "0.8 per nm²; no bond to the surface; its class is unchecked against measurements", "r²SCAN+rVV10": -0.34, "rev-vdW-DF2": -0.28, "RPBE-D3": -0.3, "HSE06-D3": -0.36, "ωB97M-V": -0.38}, {"member": "InP(100)-(2×2), ending in P dimers with one H each", "note": "0.7 per nm²; N partly bonded to the surface's In at 2.60 Å; its class is unchecked against measurements", "r²SCAN+rVV10": -0.51, "rev-vdW-DF2": -0.41, "RPBE-D3": -0.4, "HSE06-D3": -0.48, "ωB97M-V": -0.49}], "agreement": {"margin": 0.05, "all methods": {"on_each_member's_sign": {"agree": 6, "disagree": 0}, "on_each_pair's_order": {"agree": 9, "disagree": 0, "too_close_to_tell": 6}}, "rev-vdW-DF2 against r²SCAN+rVV10": {"on_each_member's_sign": {"agree": 6, "disagree": 0}, "on_each_pair's_order": {"agree": 9, "disagree": 0, "too_close_to_tell": 6}, "mean_difference": 0.0433, "mean_absolute_difference_as_percent_of_the_mean_size": 14.5, "mean_absolute_difference_in_changes_between_members_as_percent_of_their_mean_size": 25.8}, "RPBE-D3 against r²SCAN+rVV10": {"on_each_member's_sign": {"agree": 6, "disagree": 0}, "on_each_pair's_order": {"agree": 12, "disagree": 0, "too_close_to_tell": 3}, "mean_difference": 0.04, "mean_absolute_difference_as_percent_of_the_mean_size": 14.5, "mean_absolute_difference_in_changes_between_members_as_percent_of_their_mean_size": 30.6}, "HSE06-D3 against r²SCAN+rVV10": {"on_each_member's_sign": {"agree": 6, "disagree": 0}, "on_each_pair's_order": {"agree": 12, "disagree": 0, "too_close_to_tell": 3}, "mean_difference": -0.00333, "mean_absolute_difference_as_percent_of_the_mean_size": 4.5, "mean_absolute_difference_in_changes_between_members_as_percent_of_their_mean_size": 13.4}, "ωB97M-V against r²SCAN+rVV10": {"on_each_member's_sign": {"agree": 6, "disagree": 0}, "on_each_pair's_order": {"agree": 12, "disagree": 0, "too_close_to_tell": 3}, "mean_difference": -0.03, "mean_absolute_difference_as_percent_of_the_mean_size": 12.3, "mean_absolute_difference_in_changes_between_members_as_percent_of_their_mean_size": 23.0}}}]}